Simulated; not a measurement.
{"property": "nucleation of a metal on a surface: a small cluster, flat against heaped", "metal": "Ag", "atoms": 6, "substrate": "bare GaAs(110)", "series": ["Ag clusters on bare GaAs(110), by the number of atoms", "Clusters of 6 atoms on bare GaAs(110), by the metal", "Clusters of 6 Ag atoms, by the substrate"], "slab": "The slab was cut from the bulk crystal, with 5 atomic layers and a bare, relaxed back. The lowest 2 are held. Its cell has 60 atoms.", "method": "Plane-wave PAW DFT, with a dipole correction, a 2×2 k-mesh shifted off Γ and 0.03 eV of Gaussian smearing, from which the energies are extrapolated to none. r²SCAN+rVV10 (cutoff 450 eV) chose the structures. PBEsol (420 eV) and rev-vdW-DF2 (420 eV) relaxed those again wherever they give a value, with no wider search. All are on r²SCAN+rVV10's lattice. HSE06+D3(BJ) (420 eV) gives single points on r²SCAN+rVV10's structures. In the DFT code each final energy had a search for lower electronic states with collinear spins, which doesn't try every magnetic order. There is no spin–orbit, zero-point or thermal term, and no vibrations were calculated. The free atom is in each method's lowest state, which needn't be the real atom's.", "search": "The learned potentials PET-MAD-S v1.6.0 and PET-OMat-S v1.0.0 (with D3) and a third one relaxed 490 random, grown and altered starts, and any that split or came within 4.3 Å of its periodic image was dropped. r²SCAN+rVV10 at 450 eV on a 1×1 k-mesh shifted off Γ began to relax 21 of their low structures, and went on with 6, of which 3 had the full settings. A potential also chose some of the relaxations' steps, but every structure here ends on DFT's own forces (at most 0.06 eV/Å, or 0.08 in the other relaxed methods).", "definitions": "A cluster is heaped if an atom sits on top of others, or stands over 1.2 Å above one and clearly further from the slab, so an upright one counts. Any other is called flat, and can be tilted, puckered or even three-dimensional. Either may be a saddle. One under which a bond of the slab has parted counts apart, as reacted. Reactions, alloying and defects weren't searched for. But for their difference, the energies are of the lower of flat and heaped, and a positive binding is a gain.", "known_errors": "This method missed our own marks against measurements. In r²SCAN+rVV10, dimers' binding on metals had a median error of 47% (0.09 eV; always guessing the measured median gives 34%), too strong in 6 of 14, with the right sign in 10 of 11 changes over 0.1 eV. Lone atoms' binding, nearly all on metals, had a median error of 26% (0.53 eV; always guessing the measured median gives 15%), too strong in 21 of 26, with the right sign in 48 of 62 changes over 0.1 eV. Whether the flat cluster of six is the lower gave the observed wetting in 50 of 59 pairs, and wrongly said 'wets' in 9 and 'does not wet' in 0, while guessing that metals alone are wetted gets 50. No nitride, silica or passivated face was among these. A search of twice the effort from another seed, on 25 random pairs of this sort, ended over 0.1 eV lower for 8 of 129 structures and as much higher for 1 (by at most 1.2 eV, or 11% of that one's binding against free atoms). It found 6 forms that the first hadn't, and missed 3. With a denser mesh (and a metal one layer thicker) or a wider sheet, the binding per atom of 12 clusters of four against free atoms moved by at most 0.09 eV (2%). Heaped less flat moved by at most 0.11 eV (10% of its mean size), but for one case whose new search missed the lowest heap, by 2.0 eV.", "doubts": ["Some of these results are doubtful; see the notes after them."], "note": "Its flat form's atoms differ in height by 1.0 Å, so that form isn't a level layer.", "energies_eV": {"heaped less flat, for the whole cluster (positive if flat is lower)": {"r²SCAN+rVV10": 0.4, "PBEsol": 0.34, "rev-vdW-DF2": 0.31, "HSE06+D3(BJ)": 0.66}, "binding per atom, against lone adatoms": {"r²SCAN+rVV10": 0.57, "PBEsol": 0.54, "rev-vdW-DF2": 0.53, "HSE06+D3(BJ)": 0.6}, "binding of the last atom, against a lone adatom": {"r²SCAN+rVV10": 0.91, "PBEsol": 0.87, "rev-vdW-DF2": 0.89}, "energy per atom over the bulk metal": {"r²SCAN+rVV10": 0.73, "PBEsol": 0.66, "rev-vdW-DF2": 0.62}, "binding per atom, against free atoms": {"r²SCAN+rVV10": 2.44, "PBEsol": 2.43, "rev-vdW-DF2": 2.14, "HSE06+D3(BJ)": 2.35}, "binding against two clusters, of 4 and 2 atoms": {"r²SCAN+rVV10": 0.35, "PBEsol": 0.29, "rev-vdW-DF2": 0.36, "HSE06+D3(BJ)": 0.41}, "binding against two clusters, of 3 and 3 atoms": {"r²SCAN+rVV10": 0.76, "PBEsol": 0.49, "rev-vdW-DF2": 0.62}}, "agreement_on_the_sign": {"heaped less flat, for the whole cluster (positive if flat is lower)": "all 4 methods agree", "binding per atom, against lone adatoms": "all 4 methods agree"}, "structures_in_r²SCAN+rVV10": {"surface_cell_ang": [[11.98, 0.0], [0.0, 11.3]], "flat": {"shape": "three-dimensional", "raised_atoms": 0, "distances_between_neighbours_ang": [2.71, 2.71, 2.72, 2.72, 2.72, 3.49], "each_atom's_nearest_in_the_slab_ang": ["Ga 2.57", "Ga 2.56, As 2.60", "As 2.53", "As 2.53, Ga 2.90", "Ga 2.72, Ga 2.76, As 2.84", "Ga 2.54, As 2.60"], "heights_over_the_clean_slab's_highest_atom_but_H_ang": [2.06, 1.04, 1.04, 1.06, 1.1, 1.05], "largest_move_of_a_slab_atom_but_H_ang": 0.75, "bader_charge_e": 0.26, "atoms'_Hirshfeld_moments_muB": [0.0, 0.0, 0.0, 0.0, 0.0, 0.0], "moment_of_the_cell_muB": 0.0, "highest_filled_and_lowest_empty_level_on_the_mesh_from_the_vacuum_eV": [-4.55, -3.35], "binding_within_the_cluster_lifted_off_and_frozen_eV": 6.32, "binding_of_that_frozen_cluster_to_the_slab_eV": 8.32, "distance_to_its_periodic_image_ang": 5.2, "atoms_from_its_middle_ang": ["Ag 1.08 -1.08 0.83", "Ag 1.57 2.22 -0.18", "Ag 2.40 -3.21 -0.18", "Ag -0.31 -3.19 -0.16", "Ag -1.05 2.94 -0.13", "Ag -3.69 2.31 -0.17"], "nearest_slab_atoms_ang": ["As -1.02 -5.30 -1.35", "As 2.94 -5.40 -1.32", "Ga -3.02 4.51 -1.27", "Ga 0.89 4.44 -1.28", "Ga 0.94 -1.10 -1.74", "As 2.92 0.32 -1.32", "As -4.97 0.35 -1.28", "As -1.01 0.34 -1.27"]}, "heaped": {"shape": "three-dimensional", "raised_atoms": 1, "distances_between_neighbours_ang": [2.66, 2.66, 2.72, 2.72, 2.74, 2.74, 2.8, 2.8, 2.81], "each_atom's_nearest_in_the_slab_ang": ["As 2.53", "Ga 2.67", "As 2.61, Ga 2.62", "Ga 2.67", "As 2.61, Ga 2.62", "As 4.52"], "heights_over_the_clean_slab's_highest_atom_but_H_ang": [1.08, 2.36, 1.01, 2.36, 1.01, 4.44], "largest_move_of_a_slab_atom_but_H_ang": 0.49, "bader_charge_e": 0.15, "atoms'_Hirshfeld_moments_muB": [0.0, 0.0, 0.0, 0.0, 0.0, 0.0], "moment_of_the_cell_muB": 0.0, "highest_filled_and_lowest_empty_level_on_the_mesh_from_the_vacuum_eV": [-4.72, -3.49], "binding_within_the_cluster_lifted_off_and_frozen_eV": 9.23, "binding_of_that_frozen_cluster_to_the_slab_eV": 5.01, "distance_to_its_periodic_image_ang": 6.4, "atoms_from_its_middle_ang": ["Ag 0.00 -1.12 -0.97", "Ag 1.40 0.83 0.32", "Ag 2.79 -1.11 -1.03", "Ag -1.40 0.83 0.32", "Ag -2.80 -1.11 -1.03", "Ag 0.00 1.69 2.40"], "nearest_slab_atoms_ang": ["As 0.00 -3.34 -2.17", "As -3.95 -3.20 -2.09", "As 3.96 -3.20 -2.09", "Ga -1.97 1.04 -2.28", "Ga 1.97 1.04 -2.28", "As 0.00 2.50 -2.04", "As 1.97 -0.49 -4.25", "As -1.97 -0.49 -4.25"]}}, "states_in_HSE06+D3(BJ)": {"flat": {"moment_of_the_cell_muB": 0.0, "highest_filled_and_lowest_empty_level_on_the_mesh_from_the_vacuum_eV": [-4.59, -3.07]}, "heaped": {"moment_of_the_cell_muB": 0.0, "highest_filled_and_lowest_empty_level_on_the_mesh_from_the_vacuum_eV": [-4.78, -3.26]}, "clean slab": {"band_edges_from_the_vacuum_on_a_2x2_mesh_through_Gamma_eV": [-5.33, -4.0]}, "D3's_part_of_heaped_less_flat_which_can_jump_with_coordination_eV": 0.4}, "lone_adatom": {"binding_against_the_free_atom_eV": {"r²SCAN+rVV10": 1.87, "PBEsol": 1.88, "rev-vdW-DF2": 1.62, "HSE06+D3(BJ)": 1.75}, "in_r²SCAN+rVV10": {"each_atom's_nearest_in_the_slab_ang": ["Ga 2.61, As 2.77, As 2.78"], "heights_over_the_clean_slab's_highest_atom_but_H_ang": [0.7], "largest_move_of_a_slab_atom_but_H_ang": 0.41, "bader_charge_e": 0.11, "atoms'_Hirshfeld_moments_muB": [0.3], "moment_of_the_cell_muB": 1.0, "highest_filled_and_lowest_empty_level_on_the_mesh_from_the_vacuum_eV": [-4.78, -4.2]}}, "free_atom's_unpaired_electrons": {"r²SCAN+rVV10": 1.0, "PBEsol": 1.0, "rev-vdW-DF2": 1.0, "HSE06+D3(BJ)": 1.0}, "bulk_metal_cohesive_energy_eV": {"r²SCAN+rVV10": 3.17, "PBEsol": 3.09, "rev-vdW-DF2": 2.77}, "clean_slab_in_r²SCAN+rVV10": {"band_edges_from_the_vacuum_on_a_2x2_mesh_through_Gamma_eV": [-5.17, -4.16]}, "other_runs": "Those of the lone adatom, the clean slab and the other references are in this pair's record of two atoms, and each smaller cluster's in its own.", "notes_on_the_results": {"doubts": ["With 6 Ag a learned potential gave a lower structure that came too near its periodic image, such as an endless chain, so a larger cell may hold a lower and longer shape."]}, "run_times": ["relaxations with a learned potential, and not DFT, 5 runs (66 atoms): 1 to 11 s each on one shared H100.", "search for a cluster's structures on the learned potential PET-MAD-S v1.6.0 (66 atoms): 293 s on 8 vCPUs (Intel Xeon).", "search for a cluster's structures on the learned potential PET-OMat-S v1.0.0 (66 atoms): 372 s on 8 vCPUs (AMD EPYC).", "r²SCAN+rVV10 points of a first look at a cluster, in the DFT code, 8 runs (66 atoms): 119 to 446 s each on 8 vCPUs (AMD EPYC, AMD EPYC 9755, Intel Xeon).", "r²SCAN+rVV10 points of a first look at a cluster (first steps chosen on PET-OMat-S v1.0.0, corrected to them), in the DFT code, 7 runs (66 atoms): 129 to 535 s each on 8 vCPUs (AMD EPYC, AMD EPYC 9755, Intel Xeon).", "r²SCAN+rVV10 points of a first look at a cluster (first steps chosen on PET-MAD-S v1.6.0, corrected to them), in the DFT code, 6 runs (66 atoms): 133 to 307 s each on 8 vCPUs (AMD EPYC, AMD EPYC 9755, Intel Xeon).", "r²SCAN+rVV10 points that relax a cluster (first steps chosen on PET-OMat-S v1.0.0, corrected to them), in the DFT code, 3 runs (66 atoms): 40 to 52 s each on 8 vCPUs (AMD EPYC 9755, Intel Xeon).", "r²SCAN+rVV10 points that relax a cluster (first steps chosen on PET-MAD-S v1.6.0, corrected to them), in the DFT code, 2 runs (66 atoms): 54 to 56 s each on 8 vCPUs (Intel Xeon).", "r²SCAN+rVV10 points that relax a cluster, with the search for lower states (first steps chosen on PET-OMat-S v1.0.0, corrected to them), in the DFT code (66 atoms): 390 s on 16 vCPUs (Intel Xeon).", "r²SCAN+rVV10 points that relax a cluster, with the search for lower states (first steps chosen on PET-MAD-S v1.6.0, corrected to them), in the DFT code (66 atoms): 451 s on 16 vCPUs (Intel Xeon).", "r²SCAN+rVV10 points that relax a cluster, with the search for lower states, in the DFT code (66 atoms): 423 s on 16 vCPUs (Intel Xeon).", "PBEsol points that relax a cluster, with the search for lower states (first steps chosen on PET-OMat-S v1.0.0, corrected to them), in the DFT code (66 atoms): 158 s on 16 vCPUs (AMD EPYC).", "rev-vdW-DF2 points that relax a cluster, with the search for lower states (first steps chosen on PET-OMat-S v1.0.0, corrected to them), in the DFT code (66 atoms): 408 s on 16 vCPUs (Intel Xeon).", "HSE06+D3(BJ) single point of a cluster on its slab, with the search for lower states, in the DFT code, 2 runs (66 atoms): 1,836 to 2,745 s each on 32 vCPUs (AMD EPYC 9755, Intel Xeon).", "r²SCAN+rVV10 single points of a cluster lifted off its slab, with the search for lower states, in the DFT code, 2 runs (6 atoms): 38 to 158 s each on 8 vCPUs (AMD EPYC, AMD EPYC 9755).", "PBEsol points that relax a cluster, with the search for lower states (first steps chosen on PET-MAD-S v1.6.0, corrected to them), in the DFT code (66 atoms): 117 s on 16 vCPUs (AMD EPYC).", "rev-vdW-DF2 points that relax a cluster, with the search for lower states (first steps chosen on PET-MAD-S v1.6.0, corrected to them), in the DFT code (66 atoms): 162 s on 16 vCPUs (Intel Xeon)."]}